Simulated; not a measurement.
{"formula": "MnPt5Sn", "space_group": "P4/mmm", "property": "plasma frequency and Fermi velocity", "method": {"name": "r²SCAN", "program": "The DFT code and BoltzTraP2 26.3.1", "known_error": "In our tests on 28 metals, its plasma frequencies missed the measured ones by 13% in the median and were mostly too high, most of all in the magnets Fe and FeSn, at 1.7 and 2.6 times the measured."}, "notes": ["BoltzTraP2 interpolated the bands from 2754 irreducible k-points. The sums over the Fermi surface are at 300 K, without spin–orbit coupling. The plasma frequency is Drude's, unscreened. All electrons are taken to have one mean free path λ, which isn't calculated. Correlations that make electrons heavier are left out.", "These are the figures of the magnetic order that is given, and can change much with that order.", "The remaining notes are on the crystal's structure and ground state.", "r²SCAN can give a metal moments that are too large, or that the real one lacks, and can choose the wrong order."], "structure": {"cell": {"a": 3.911, "c": 7.707}, "sites": [["Mn", "1a", 0, 0, 0], ["Pt", "1c", 0.5, 0.5, 0], ["Pt", "4i", 0, 0.5, 0.2544], ["Sn", "1d", 0.5, 0.5, 0.5]], "relaxed_in": "r²SCAN", "starting_structure": "a guess, made by putting other elements into a structure that a learned potential had relaxed, and scaling its cell"}, "values": {"plasma_frequency_eV": 5.22, "rms_fermi_velocity_1e5_m_per_s": 5.8, "resistivity_times_mean_free_path_1e-16_ohm_m2": 12.3, "lowest_plasma_frequency_eV": 4.49, "highest_plasma_frequency_eV": 5.55, "resistivity_times_mean_free_path_along_best_axis_1e-16_ohm_m2": 10.7, "resistivity_times_mean_free_path_along_worst_axis_1e-16_ohm_m2": 17.9, "spin_polarisation_of_current_percent": 34}, "ground_state": {"method": "r²SCAN", "program": "dft", "energy_above_hull_meV_per_atom": 34, "magnetic_order": "ferromagnetic"}, "notes_on_the_results": {"notes": ["The plasma frequency is 5.55 eV in the ab plane and 4.49 along c, with a root mean square of 5.22.", "The resistivity times λ is 10.7 × 10⁻¹⁶ Ω m² in the ab plane and 17.9 along c, with a harmonic mean of 12.3.", "The mean plasma frequency is 4.27 eV for the majority spin and 3.01 eV for the minority spin, which add in squares. In these sums the two spins have 0.29 and 0.23 states per eV and atom, with root-mean-square velocities of 6.37 and 5.01 × 10⁵ m/s. With one relaxation time, the current's spin polarisation is 34%, in favour of the majority spin."]}, "run_times": {"this_property": ["r²SCAN single point with band energies, 14 runs (7 atoms, 810 k-points, spin-polarised): from 11 s (bands at 72 k-points) to 27 s (bands at 320 k-points) on 16 vCPUs (AMD EPYC), summing to 5.0 min.", "BoltzTraP2, band interpolation and Boltzmann transport, 5 runs (7 atoms): from 13 s (11 bands, 72 irreducible k-points) to 80 s (12 bands, 2,754 irreducible k-points) on 4 vCPUs (AMD EPYC), summing to 2.6 min.", "Together these used 91 vCPU-minutes."]}}